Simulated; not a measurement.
{"formula": "Mn4AuS8", "space_group": "F-43m", "property": "plasma frequency and Fermi velocity", "method": {"name": "r²SCAN", "program": "The DFT code and BoltzTraP2 26.3.1", "known_error": "In our tests on 28 metals, its plasma frequencies missed the measured ones by 13% in the median and were mostly too high, most of all in the magnets Fe and FeSn, at 1.7 and 2.6 times the measured."}, "notes": ["BoltzTraP2 interpolated the bands from 45 irreducible k-points. The sums over the Fermi surface are at 300 K, without spin–orbit coupling. The plasma frequency is Drude's, unscreened. All electrons are taken to have one mean free path λ, which isn't calculated. Correlations that make electrons heavier are left out.", "These are the figures of the magnetic order that is given, and can change much with that order.", "The remaining notes are on the crystal's structure and ground state.", "Without a U, r²SCAN can turn an insulating sulfide or selenide with moments into a metal, as r²SCAN did GaV₄S₈ in our tests, though most such metals had no gap in HSE06 either.", "r²SCAN can give a metal moments that are too large, or that the real one lacks, and can choose the wrong order."], "structure": {"cell": {"a": 9.948}, "sites": [["Au", "4a", 0, 0, 0], ["Mn", "16e", 0.3794, 0.3794, 0.3794], ["S", "16e", 0.1387, 0.1387, 0.1387], ["S", "16e", 0.6169, 0.6169, 0.6169]], "relaxed_in": "r²SCAN", "starting_structure": "a guess, made by putting other elements into a known structure and scaling its cell"}, "values": {"plasma_frequency_eV": 1.92, "rms_fermi_velocity_1e5_m_per_s": 2.74, "resistivity_times_mean_free_path_1e-16_ohm_m2": 39.0, "spin_polarisation_of_current_percent": 100}, "ground_state": {"method": "r²SCAN", "program": "dft", "energy_above_hull_meV_per_atom": 43, "magnetic_order": "ferromagnetic"}, "notes_on_the_results": {"notes": ["The mean plasma frequency is 1.91 eV for the majority spin and 0.03 eV for the minority spin, which add in squares. In these sums the two spins have 0.35 and 0.00 states per eV and atom. With one relaxation time, the current's spin polarisation is 100%, in favour of the majority spin."]}, "run_times": {"this_property": ["r²SCAN single point with band energies, 3 runs (13 atoms, 8×8×8 k-mesh, spin-polarised): from 16 s (bands at 20 k-points) to 61 s (bands at 320 k-points) on 16 vCPUs (AMD EPYC), summing to 94 s.", "BoltzTraP2, band interpolation and Boltzmann transport, 2 runs (13 atoms, 13 bands): 3 s (20 irreducible k-points) and 3 s (45 irreducible k-points) on 4 vCPUs (AMD EPYC).", "Together these used 25 vCPU-minutes."]}}